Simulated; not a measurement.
{"property": "cleavage with guests", "host": "Cu", "host_structure": "fcc", "plane": "(1 1 1)", "guest": "H between sites", "coverage": "36.17 per nm², which is 2 in 1 of the plane's own cells", "series": ["The cleavage of fcc Cu on (1 1 1), with guests between sites, 2 in 1 cell", "The cleavage of fcc Cu on (1 1 1), with H between sites"], "definition": "The guests lie in an ordered sheet at the cut. The work of separation is the energy to part the crystal at a cut, per unit area, and so is the sum of the two new faces' energies. The rigid one moves the two sides apart with no atom relaxed, and the traction is its slope with the opening. The relaxed work's change for each guest is the guest's energy on the new face less that in the crystal, which is the segregation energy in Rice and Wang's theory of embrittlement. A negative one weakens the crystal. The number of guests is fixed, as in a fast fracture, and every cell is neutral. The relaxed work takes them from their lowest form in the crystal to their lowest on a face, and the rigid one parts the crystal as it has relaxed around them. The rigid values are those of one cut. The cut one layer further along, or one that leaves the guests on the other half, can be weaker. Other defects of the same atoms in the crystal, such as a guest on a host atom's site, with that atom pushed out, weren't searched, and may be lower. The z axis is the plane's normal, so a slab's upper face is (1 1 1).", "method": "r²SCAN in VASP 6.6.1 (a patched build), on 7 sites that are 14.4 Å thick, in a cell of 2.53 × 2.53 Å at 60°, with about 12.5 Å of vacuum once they're apart. The learned potential PET-MAD ranked the plane's cuts, of which r²SCAN's lowest was taken, and searched the clean faces for a reconstruction in this cell. It then relaxed the guest from a grid over the faces and from just under them, with the second on either face or in a molecule, and from the crystal's empty spheres near the cut, in 319 relaxations. r²SCAN relaxed the lowest forms, and every value and structure here is DFT's. In the crystal the plane's lattice and the cell's lean were held, and its height relaxed on the coarser mesh, so the traction at no opening isn't quite zero. The guest was given no moment of its own in its relaxations. Proposed forms in which a layer peels off, or a whole dense plane of a clean face slides onto other sites, were left out, since in a metastable crystal they begin another phase. The slab's middle, with 1 of its atoms, was held as in the crystal. The rest was relaxed on 144 k-points, and the energy is on 432 k-points, with Methfessel–Paxton smearing of 0.3 eV and, where its faces differ, a dipole correction. A relaxation had that only if the slab has a gap and its two vacuum levels differ by over 1 eV. The closed cell has the same points in the plane, and its cut was opened by lengthening its third vector, with fewer points along that as it opens, which can move the curve's tail by up to 3% of the work. All values are from plane waves to 600 eV and the PAW datasets Cu_GW and H_GW. Stresses were corrected for the basis's Pulay stress. The clean cells were run without spin. PBEsol, RPBE and r²SCAN+rVV10 repeated the key energies, and the traction at r²SCAN's peak, as single points on its structures, strained to their own lattices, but for r²SCAN+rVV10, which is on r²SCAN's. The other functionals had the starting moments of r²SCAN's magnetic states, and tried no others. Bader's charges are from critic2. Neighbours are listed out to 3.08 Å, or to 1.22 times the nearest one's distance if that is more, and gaps are those on the k-mesh. There is no spin–orbit coupling, zero-point motion or temperature.", "known_errors": "On the cases calculated so far, the main method passed its check against published measurements, most of them taken from abstracts or at second hand: against hydrogen's measured heats of adsorption on metals, less those of solution, the sign was right in 16 of 16. The size was off by 27% (0.19 eV) at the median of 16, and typically 1.3 times the measured one, and the order was right in 96% of the pairs whose measurements differ by over 30%. In a few tests, a finer k-mesh, a thicker slab or single points in a second code, our DFT code, moved a guest's change in the relaxed work by about 0.01 eV, or under 1% of its cell's work. A harder search of 9 random cases moved none by over 0.01 eV. Those forms are included, but a face, or a guest on a site, may have a lower one too. The changes in the rigid work and the traction depend far more on the guest's form, and on how it lies to the cut: with N in AlN, two equally low forms give the first as 0.0 and −1.0 eV. ", "doubts": ["Some of these results are doubtful; see the notes after them."], "change_in_the_relaxed_work_eV_per_guest": {"r2SCAN": -0.53, "PBEsol": -0.55, "RPBE": -0.43, "r2SCAN+rVV10": -0.57}, "agreement_on_that_change": "The methods agree on the sign. They span 0.14 eV, or 27% of their mean size.", "change_in_the_relaxed_work_percent": {"r2SCAN": -97.3, "PBEsol": -97.9, "RPBE": -107.0, "r2SCAN+rVV10": -88.3}, "change_in_the_rigid_work_eV_per_guest": {"r2SCAN": -0.52, "PBEsol": -0.55, "RPBE": -0.43, "r2SCAN+rVV10": -0.57}, "change_in_the_peak_traction_percent": {"r2SCAN": -95.9, "PBEsol": -97.9, "RPBE": -102.2, "r2SCAN+rVV10": -91.1}, "agreement_on_the_traction's_change": "The methods agree on the sign. They span 11.1 percentage points, or 11% of their mean size.", "relaxed_work_of_separation_J_per_m2": {"with_guests": {"r2SCAN": 0.085, "PBEsol": 0.068, "RPBE": -0.156, "r2SCAN+rVV10": 0.434}, "clean": {"r2SCAN": 3.14, "PBEsol": 3.29, "RPBE": 2.23, "r2SCAN+rVV10": 3.73}}, "peak_traction_GPa": {"with_guests": {"r2SCAN": 0.91, "PBEsol": 0.49, "RPBE": -0.38, "r2SCAN+rVV10": 2.13}, "clean": {"r2SCAN": 22.2, "PBEsol": 23.7, "RPBE": 17.3, "r2SCAN+rVV10": 24.0}}, "cut": {"bonds_broken_in_the_cell": "3 Cu–Cu of 2.53 Å", "outermost_atoms": "1 Cu on both faces", "gap_between_its_atomic_planes_ang": 2.06}, "perfect_crystal_r2SCAN": {"space_group": "Fm-3m (225)", "conventional_cell_to_which_the_indices_refer": {"a_ang": 3.573}, "atoms": [{"element": "Cu", "neighbours_ang": "12 Cu at 2.527", "bader_charge_e": 0.0}]}, "guest_in_the_crystal_r2SCAN": {"guests": [{"distance_from_the_cut's_middle_ang": 1.15, "neighbours_ang": "3 Cu at 1.687, 6 H at 2.527, 3 H at 2.720, 3 Cu at 3.038", "bader_charge_e": -0.26}, {"distance_from_the_cut's_middle_ang": 1.15, "neighbours_ang": "3 Cu at 1.688, 6 H at 2.527, 3 H at 2.720, 1 Cu at 2.992, 3 Cu at 3.038", "bader_charge_e": -0.26}], "expansion_along_the_normal_on_the_coarser_mesh_ang": 2.07, "starts_on_the_coarser_mesh": [{"start": "one of the search's", "ended": "as the one given"}, {"start": "one of the search's", "energy_eV": 0.24, "guests": [{"distance_from_the_cut's_middle_ang": 0.41, "neighbours_ang": "3 Cu at 1.722, 1 Cu at 1.735, 6 H at 2.527, 3 H at 2.975, 9 Cu at 3.063"}, {"distance_from_the_cut's_middle_ang": 2.18, "neighbours_ang": "3 Cu at 1.692, 1 Cu at 1.777, 6 H at 2.527, 3 H at 2.975, 3 Cu at 3.041"}]}, {"start": "a shake of the best", "energy_eV": 0.0}], "structure": {"cell_ang": [[2.527, 0.0, 0.0], [1.263, 2.188, 0.0], [-1.263, 0.729, 16.508]], "atoms_ang": ["Cu 1.258 0.756 1.926", "Cu 2.522 1.485 4.069", "Cu 3.785 2.215 6.129", "Cu 5.048 2.944 8.185", "Cu 6.312 3.673 10.242", "Cu 7.575 4.403 12.303", "Cu 8.838 5.132 14.444", "H 3.785 3.673 15.290", "H 6.312 3.673 1.078"]}}, "guest_on_a_face_r2SCAN": {"guests": [{"face": "upper", "height_over_the_host's_outermost_atom_ang": 0.84, "neighbours_ang": "3 Cu at 1.684, 6 H at 2.527, 3 Cu at 3.037", "bader_charge_e": -0.26}, {"face": "lower", "height_over_the_host's_outermost_atom_ang": 0.84, "neighbours_ang": "3 Cu at 1.684, 6 H at 2.527, 3 Cu at 3.037", "bader_charge_e": -0.26}], "work_function_eV": 4.88, "starts_on_the_coarser_mesh": [{"start": "one of the search's", "ended": "as the one given"}, {"start": "one of the search's", "energy_eV": 0.64, "guests": [{"face": "upper", "height_over_the_host's_outermost_atom_ang": -0.94, "neighbours_ang": "3 Cu at 1.734, 3 Cu at 2.100, 6 H at 2.527, 3 Cu at 3.065"}, {"face": "lower", "height_over_the_host's_outermost_atom_ang": 0.84, "neighbours_ang": "3 Cu at 1.684, 6 H at 2.527, 3 Cu at 3.037"}]}, {"start": "one of the search's", "energy_eV": 0.5, "guests": [{"face": "upper", "height_over_the_host's_outermost_atom_ang": -1.78, "neighbours_ang": "3 Cu at 1.706, 1 Cu at 1.781, 6 H at 2.527, 3 H at 2.953, 3 Cu at 3.049"}, {"face": "upper", "height_over_the_host's_outermost_atom_ang": 0.79, "neighbours_ang": "3 Cu at 1.658, 6 H at 2.527, 3 H at 2.953, 3 Cu at 3.022"}]}, {"start": "a shake of the best", "energy_eV": 0.0}], "structure": {"cell_ang": [[2.527, 0.0, 0.0], [1.263, 2.188, 0.0], [0.0, 0.0, 24.9]], "atoms_ang": ["Cu 1.264 0.731 6.193", "Cu 2.528 1.461 8.332", "Cu 3.791 2.190 10.390", "Cu 5.055 2.919 12.439", "Cu 6.318 3.649 14.488", "Cu 7.581 4.378 16.546", "Cu 8.845 5.108 18.685", "H 2.528 1.461 19.527", "H 0.001 0.002 5.351"]}}, "clean_slab_r2SCAN": {"work_function_eV": 4.84, "largest_move_from_the_crystal's_sites_ang": 0.03}, "rigid_opening_with_guests_r2SCAN": {"columns": ["opening_ang", "energy_J_per_m2", "traction_GPa"], "rows": ["0 | 0.0 | -1.03", "0.25 | -0.008 | 0.29", "0.45 | 0.003 | 0.7", "0.65 | 0.02 | 0.83", "0.9 | 0.04 | 0.91", "1.4 | 0.074 | 0.51", "2.2 | 0.097 | 0.2", "apart | 0.108 | –"]}, "rigid_opening_clean_r2SCAN": {"columns": ["opening_ang", "energy_J_per_m2", "traction_GPa"], "rows": ["0 | 0.0 | -0.08", "0.25 | 0.274 | 18.6", "0.45 | 0.696 | 22.2", "0.65 | 1.135 | 21.2", "0.9 | 1.623 | 17.7", "1.4 | 2.32 | 10.6", "2.2 | 2.868 | 4.16", "apart | 3.149 | –"]}, "notes_on_the_results": {"doubts": ["The guests by themselves part the crystal by 2.1 Å, so the work is only what is left of it. A work under about 0.02 J/m², or a traction under about 0.5 GPa, is within its error of zero."]}, "run_times": ["r²SCAN relaxation of the crystal, in VASP (1 atoms): 227 s on 16 vCPUs (AMD EPYC).", "a search of cuts and their faces on the learned potential PET-MAD (7 atoms): 66 s on 16 vCPUs (Intel Xeon).", "r²SCAN relaxation of a slab, in VASP, 5 runs (7 to 9 atoms): 52 to 292 s each on 16 vCPUs (AMD EPYC, Intel Xeon).", "r²SCAN relaxation of a slab, from a shake, in VASP, 3 runs (7 to 9 atoms): 236 to 544 s each on 16 vCPUs (AMD EPYC).", "a search of faces in a wider cell on the learned potential PET-MAD (7 atoms): 79 s on 16 vCPUs (AMD EPYC).", "a search of a guest's sites on the learned potential PET-MAD (7 atoms): 64 s on 16 vCPUs (AMD EPYC).", "r²SCAN single point of the closed cell, in VASP, 3 runs (7 to 9 atoms): 65 to 385 s each on 16 vCPUs (AMD EPYC, Intel Xeon).", "r²SCAN single point of a slab, in VASP, 4 runs (7 to 9 atoms): 76 to 138 s each on 16 vCPUs (AMD EPYC).", "r²SCAN single point of a partly opened cut, in VASP, 12 runs (7 to 9 atoms): 100 to 169 s each on 16 vCPUs (AMD EPYC).", "PBEsol relaxation of the crystal, in VASP (1 atoms): 38 s on 16 vCPUs (AMD EPYC).", "PBEsol single point of the closed cell, in VASP, 2 runs (7 to 9 atoms): 56 to 70 s each on 16 vCPUs (Intel Xeon).", "PBEsol single point of a slab, in VASP, 4 runs (7 to 9 atoms): 40 to 68 s each on 16 vCPUs (AMD EPYC, Intel Xeon).", "PBEsol single point of a partly opened cut, in VASP, 2 runs (7 to 9 atoms): 45 to 58 s each on 16 vCPUs (AMD EPYC, Intel Xeon).", "RPBE relaxation of the crystal, in VASP (1 atoms): 43 s on 16 vCPUs (AMD EPYC).", "RPBE single point of the closed cell, in VASP, 2 runs (7 to 9 atoms): 90 to 114 s each on 16 vCPUs (AMD EPYC, Intel Xeon).", "RPBE single point of a slab, in VASP, 4 runs (7 to 9 atoms): 57 to 93 s each on 16 vCPUs (AMD EPYC, Intel Xeon).", "RPBE single point of a partly opened cut, in VASP, 2 runs (7 to 9 atoms): 46 to 92 s each on 16 vCPUs (Intel Xeon).", "r²SCAN+rVV10 single point of the closed cell, in VASP, 2 runs (7 to 9 atoms): 186 to 205 s each on 16 vCPUs (AMD EPYC).", "r²SCAN+rVV10 single point of a slab, in VASP, 4 runs (7 to 9 atoms): 123 to 239 s each on 16 vCPUs (AMD EPYC).", "r²SCAN+rVV10 single point of a partly opened cut, in VASP, 2 runs (7 to 9 atoms): 176 s each on 16 vCPUs (AMD EPYC).", "a search of a guest's sites in the crystal on the learned potential PET-MAD (7 atoms): 96 s on 16 vCPUs (AMD EPYC).", "r²SCAN relaxation of the crystal with its guest, in VASP, 2 runs (9 atoms): 219 to 221 s each on 16 vCPUs (AMD EPYC).", "r²SCAN relaxation of the crystal with its guest, from a shake, in VASP (9 atoms): 1,387 s on 16 vCPUs (Intel Xeon)."]}